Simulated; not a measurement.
{"formula": "KNbS6", "space_group": "Cc", "property": "orbital make-up of the electronic states", "method": {"name": "r²SCAN, with Löwdin's projections of the states", "program": "our DFT code", "known_error": "In our tests on 61 crystals, our DFT code and VASP agreed within 0.05 eV on a centre and 1 point on a share nine times in ten, but another choice of orbitals often changes a share by 10 to 60% of itself, and typically moves a centre by 0.1 eV, or by 0.3 for an early metal's d and 0.7 for a metal's p."}, "notes": ["Our DFT code projects the states on free atoms' orbitals, made orthogonal by Löwdin's method, and our own script averages over energy, so counts and shares are approximate.", "A shell's centre is the mean energy of the middle 80% of its filled states, over all its element's atoms, and its marks are the means around their 10% and 90% points. Its count includes its share of the bonds, so a formally empty shell has one too.", "Energies are from the valence-band top, and states are counted down to −17 eV. A shell may have gaps between its marks, so its centre is a mean and needn't be a level. Weight in a distant band can pull a mark far out, and the centre too.", "The shares of the highest filled and the lowest empty state are means over any states that are degenerate with them. Those within 0.3 eV can differ, since a flatter band nearby can outweigh that state.", "The rest of the states lies in shells that aren't named, such as most elements' outer s, or in no orbital, as between the atoms. Most metals' empty p shells aren't projected on, so their neighbours' counts and shares take in part of that weight.", "The remaining notes are on the crystal's structure and ground state.", "The gap in r²SCAN is typically 20 to 30% too narrow, by our tests."], "structure": {"cell": {"a": 7.927, "b": 13.702, "c": 7.268, "beta": 93.26}, "sites": [["K", "4a", 0, 0.1694, 0], ["Nb", "4a", 0.0043, 0.4856, 0.7302], ["S", "4a", 0.0989, 0.3156, 0.6456], ["S", "4a", 0.1918, 0.371, 0.1882], ["S", "4a", 0.1982, 0.0284, 0.307], ["S", "4a", 0.2424, 0.4753, 0.9953], ["S", "4a", 0.3611, 0.1021, 0.4872], ["S", "4a", 0.4118, 0.1275, 0.9694]], "relaxed_in": "r²SCAN", "starting_structure": "a guess, made by putting other elements into another crystal's structure, and relaxing or resizing it with learned potentials"}, "values": {"filled_shells": {"K 3p": {"electrons_per_atom": 6.0, "centre_eV": -13.38, "lower_mark_eV": -13.4, "upper_mark_eV": -13.3}, "Nb 4d": {"electrons_per_atom": 3.9, "centre_eV": null, "lower_mark_eV": null, "upper_mark_eV": -0.9}, "S 3p": {"electrons_per_atom": 4.3, "centre_eV": -3.32, "lower_mark_eV": -7.0, "upper_mark_eV": -0.7}}, "shares_within_0.3_eV_of_the_valence_band_top_percent": {"S 3p": 86, "Nb 4d": 10, "the rest": 4}, "shares_within_0.3_eV_of_the_conduction_band_bottom_percent": {"S 3p": 47, "Nb 4d": 43, "the rest": 10}, "shares_of_the_highest_filled_state_percent": {"S 3p": 84, "Nb 4d": 13, "the rest": 3}, "shares_of_the_lowest_empty_state_percent": {"Nb 4d": 53, "S 3p": 39, "the rest": 9}}, "ground_state": {"method": "r²SCAN", "program": "our DFT code", "energy_above_hull_meV_per_atom": 0, "magnetic_order": "none"}, "notes_on_the_results": {"notes": ["Part of Nb 4d lies far down, among the s bands, which pull its lower mark down to −10.5 eV, and can pull its centre too, which comes out at −3.54 eV, so neither is given as a value.", "The highest energy at which K 3p holds most of the states is −13.29 eV, and the next band begins 1.65 eV above that."]}, "run_times": {"this_property": ["Our DFT code, r²SCAN single point with density of states (16 atoms, 4×4×4 k-mesh, 8×8×8 k-mesh for the density of states): 83 s on 16 vCPUs (Intel Xeon)."]}}